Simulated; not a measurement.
{"formula": "Ti2VAl", "space_group": "Cmcm", "property": "magnetocrystalline anisotropy and orbital moments", "method": {"name": "r²SCAN with spin–orbit coupling, in the projected form, by second variation, summed by tetrahedra", "program": "dft", "known_error": "On 20 ferromagnetic metals in our tests, given their measured structures and orders, it had the measured easy direction for 16 and the anisotropy constant within a factor of two for 10, but another order can reverse its sign. r²SCAN has no unique form for spins that can tilt. On 60 random magnets with small cells, in the DFT code but with smearing, older PAW data and coarser k-meshes, the spin–orbit part in its multicollinear form, which we trust less, differed from the projected form's by a median of 21%, and had the other sign for 6. In the projected form, second variation came within 10% of self-consistent runs for 56 of the 58 of those that had both."}, "notes": ["The anisotropy field is 2K/M, the magnetic hardness is √(K/μ₀M²), and the bound on the energy product is for a coercivity as large as that field.", "The anisotropy is for 0 K, and includes the dipolar energy. We haven't tested the orbital moments against measurements.", "The remaining notes are on the crystal's structure and ground state.", "r²SCAN can give a metal moments that are too large, or that the real one lacks, and can choose the wrong order."], "structure": {"cell": {"a": 6.139, "b": 9.247, "c": 4.529}, "sites": [["Ti", "8g", 0.2454, 0.1064, 0.25], ["V", "4c", 0, 0.3633, 0.25], ["Al", "4c", 0, 0.8469, 0.25]], "relaxed_in": "r²SCAN", "starting_structure": "a guess, made by putting other elements into another crystal's structure, and relaxing or resizing it with learned potentials"}, "values": {"anisotropy_constant_MJ_per_m3": 0.025, "anisotropy_energy_meV_per_magnetic_atom": 0.0098, "easy_axis": "c", "hard_axis": "a", "direction_is_clear_of_the_k_point_error": true, "anisotropy_field_T": 0.18, "magnetic_hardness_parameter": 0.52, "bound_on_the_energy_product_kJ_per_m3": 23, "spin_magnetisation_T": 0.34, "orbital_moments_μB": {"spins along c": {"Ti": -0.003, "V": -0.023}, "spins along b": {"Ti": -0.002, "V": -0.022}}}, "ground_state": {"method": "r²SCAN", "program": "dft", "energy_above_hull_meV_per_atom": 3, "magnetic_order": "ferromagnetic"}, "notes_on_the_results": {"notes": ["Spin–orbit coupling is added to the collinear state by second variation. In r²SCAN the spin moments within atomic spheres are Ti −0.17, V 1.95, Al −0.03 μB.", "The easiest direction is c. Spins along b cost 0.0098 meV per magnetic atom more, and along a, the hardest, 0.0122. The barrier between the first two is K = 0.0245 MJ/m³, to within about 0.0013 from the k-points and how they are summed.", "In meV per magnetic atom, the energy along b less that along c is made of +0.0068 from spin–orbit coupling in second variation with smearing, +0.0007 from removing the smearing and +0.0024 from the dipolar fields between the atoms (without a sample's shape). Half the change in each element's spin–orbit energy is Ti +0.0079, V −0.0022, Al +0.0011. That splits what two elements cause together equally between them, and would add up to the first part if second order were exact.", "Orbital moments are means over a site's atoms, projected on orthogonalised (Löwdin) atomic orbitals, in second variation, and positive where parallel to the atom's spin.", "The dipolar part is summed over the spin density of the run without spin–orbit coupling. It leaves out each atom's field on itself, taking an atom to be all the points that lie nearest to it. With touching spheres as the atoms, it would be +0.0025 meV per magnetic atom, in place of +0.0024.", "In its projected form, r²SCAN sees the spin density only along the direction that is being tested, so a tilt of the spins away from that direction has no exchange field.", "The finest k-mesh has 2,304 points. The directions' energies are summed on it by tetrahedra, which have no smearing but converge more slowly with the k-mesh. The density, the spin and orbital moments and the elements' shares have a Gaussian smearing of 0.1 eV. The PAW data and the cutoff, of 429 eV, are the defaults of the DFT code."]}, "run_times": {"this_property": ["r²SCAN single point (8 atoms, 288 k-points, spin-polarised): 20 s on 4 vCPUs (Intel Xeon).", "NumPy and SciPy, dipolar sum over the spin density: 3 s on 4 vCPUs (Intel Xeon).", "r²SCAN single point with force-theorem magnetic anisotropy, continued from the converged state (8 atoms, 288 k-points, 2,304-point k-mesh for the non-self-consistent bands, spin-polarised): 2.8 min on 4 vCPUs (Intel Xeon).", "Together these used 13 vCPU-minutes."]}}